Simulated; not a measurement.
{"film": "amorphous InGaZnO₄ (cooled at 3 K/ps)", "defect": "one added O", "series": "Added O atoms in amorphous InGaZnO₄ (cooled at 3 K/ps), from site to site", "method": "Plane-wave PAW DFT in our DFT code, at the one k-point (¼, ¼, ¼) and at the film's own fixed lattice. r²SCAN found the structures, with the middle of a smooth cutoff at 330 eV in the searches and then at 540 eV. HSE06, DD-PBE0 and HISS are single points at those structures, at 510 eV. DD-PBE0 has 1/ε∞ = 0.275 of exact exchange, by the film's calculated ε∞, and HISS is a double range-separated hybrid. An even number of electrons was relaxed without spin, and then tested for a lower magnetic state in r²SCAN, but in the hybrids only at a peroxide's saddles with a narrow gap. \"HSE06, relaxed\" is no single point, but has each structure converged again in HSE06. At each charge DFT relaxed starting structures about the site. Where a first round of those gave a form of the wanted sort, with an even number of electrons, a learned potential proposed more. The lowest form of that sort was taken, which needn't be the lowest in the cell. Where hops were searched, it then settled, step by step, into any lower minimum that it reaches with its charge kept, either over less than 0.2 eV or, if that minimum is no hop away, by a way no higher than its lowest hop. The film wasn't annealed about it. At −2 the added O is an oxide ion like the rest, and is taken to be the one that is left over when all O are matched to the perfect film's sites by the least movement. At 0 two O are bonded, as a peroxide. The first starts lay within about 3.5 Å of the chosen O, and were followed wherever they relaxed to. The charge −1, which has one hole within 4.2 Å of the added O, was searched from their forms. A single hole counts as trapped if two atoms have at least 0.45 of its spin in r²SCAN, by Hirshfeld's moments. r²SCAN tends to spread a hole, and to distort the film too little about it. It may find none where a hybrid would, and the hybrids' single points may bind one too weakly. That, or a missed form, would make the correlation energy U too low. So a hole was also relaxed in HSE06 directly, with the metals pushed back from one O near the defect, and the spin set there. It began from r²SCAN's lowest minimum, or from the form with no hole, and r²SCAN's starts may include its result. In \"HSE06, relaxed\", levels and comparisons between sites take the lower of the two forms, unless that hole went over 4.2 Å away. Where it's over 0.1 eV the lower, those comparisons leave out the other methods' values that involve this charge, as a film's means always do. They leave out those values in every method where HSE06's hole didn't stay at the defect, and r²SCAN's lies over 0.2 eV above one that spread or went elsewhere. A hop moves the defect by over 1.5 Å, or changes which anions are bonded to each other. It keeps its charge all the way, and in r²SCAN has a barrier back of at least 0.15 eV. Ways on which the charge leaves for a band weren't aimed at, and don't count. An oxide ion often moves by pushing on the next, so any O within 3 Å of it may make that move. But where the spare's own place moves no more than 1.5 Å, it's called a rearrangement, and isn't ranked among the ion's hops. A peroxide's paths were searched without spin, so a lower one on which its two holes part would be missed. A hop's barrier is r²SCAN's highest saddle over the start, with no zero-point energy or correction for images. Where it has several, those within 0.1 eV of that one were tested too, and some lower ones, as where its prefactor is large. So was every saddle at which a peroxide's bond is over 1.6 Å long, or shared with a third O, as the hybrids raise those. Its rate adds the waiting time over any of them that lengthens the wait by a quarter or more in some method. An untested one may still be the slowest. A rate is along that one way, and counts no time in any minimum but the start. A hop's end may fall further. A single hop may be undone, so these aren't the activation energies of diffusion. Climbing-image nudged elastic bands (NEBs) ran towards the likeliest neighbouring minima. A saddle was sought at each hump, and any that converged was relaxed down both sides, until saddles, or NEBs with no hump, joined the two ends, or a few rounds had run. The lowest hops found are given, with each sort of end in turn. Rates are from harmonic transition-state theory with quantum modes and no thermal expansion, times Skodje and Truhlar's tunnelling factor for a parabolic barrier. A prefactor is one saddle's rate divided by exp(−barrier/kT), so it includes the zero-point energy, which the barrier leaves out. Every method's rate has r²SCAN's prefactor, in which any other mode within 15 cm⁻¹ of zero counts as 15. The modes are the whole cell's, at the lower cutoff. Structures and charges are r²SCAN's. A way that was still unjoined after a few rounds of NEBs was dropped, unless those put it under every joined hop, in which case more were run. In, Ga and Zn count as bonded to O, F or N within 2.65, 2.35 and 2.5 Å, and to Cl within 0.35 more. Two anions are bonded within 2.1 Å, or 2.3 with Cl. A metal's count of O leaves out an added O₂. Its bond to O is broken or made if it passes that length by 0.15 Å on both sides.", "film's_making": "The film is modelled by 8 cubic, periodic and stoichiometric cells of 168 atoms, with no surface and no hydrogen of their own. A learned potential cooled each from a melt, at 3 K/ps from 1,900 to 700 K, at no pressure. r²SCAN relaxed the cells to zero pressure, though a cube keeps a shear stress of about 1 GPa, and aged them: it put a vacancy (neutral, and +2) or a proton at each O, or a hydride beside each metal atom, relaxed, undid that and relaxed again, and kept any form that was over 0.04 eV lower with no O–O or metal–metal bond. A wider search can still find lower ones. A sputtered or ALD film isn't made so, and its structure may differ.", "known_errors": "At 14 sites of seven such defects in two compositions, r²SCAN's search was repeated with about twice the starts and paths. Two, of F and Cl in an O's place, found lower starts and hadn't ended. Of the others' 14 lowest barriers, eight stayed within 0.05 eV, and six fell, by 3 to 23%, so a lower hop is often missed. Converged again in cells four times as large, in r²SCAN at the lower cutoff, 13 barriers moved by 0.06 eV (root mean square; 4% of their mean), and one of them by about 20%. Another, which moves 26 atoms, didn't converge there. At the same structures, 94 r²SCAN barriers, none of them O₂'s, differed in VASP by 0.05 eV (root mean square; 4% of their mean), and the oxide ion's by 9%. Against the RPA at the same structures, 131 barriers of F, Cl, N₂ and the oxide ion differed by 8% in r²SCAN, 4% in HSE06, 5% in DD-PBE0 and 14% in HISS (root mean squares, over their mean of 1.3 eV). But 31 of a peroxide were on average 5% under the RPA's in r²SCAN, and 28% over it in HSE06, 33% in DD-PBE0 and 55% in HISS. These defects' prefactors weren't tested, and nor was the harmonic approximation.", "lab_check": "We know of no measured barrier or rate that is surely this defect's, so these values are unchecked.", "cell": {"atoms": "In24 Ga24 Zn24 O96", "side_Å": 12.86, "film's_density_g/cm³": 5.88}, "site": "cell 1, site 100, an O that was chosen at random, apart from its cell's others, though its defect then led to a lower form of the cell", "charges": [{"charge": "−2", "start": {"it_is": "an oxide ion", "its_anions": [{"atom": "O", "its_metals_(and_how_many_O_each_has)": "Ga at 1.89 Å (5 O), Zn at 1.92 Å (4 O), In at 2.14 Å (6 O)", "Bader_charge_e": -1.32}]}, "other_charges'_lowest_forms,_with_electrons_at_the_conduction_edge": {"0": {"away_Å": 5.6, "over_this_start,_with_that_move_but_no_barrier_eV": {"r²SCAN": 2.01, "HSE06": 2.37, "DD-PBE0": 3.17, "HISS": 3.25, "HSE06, relaxed": 2.43}}, "−1": {"away_Å": 0.1, "over_this_start,_with_that_move_but_no_barrier_eV": {"r²SCAN": 1.17, "HSE06": 1.56, "DD-PBE0": 1.96, "HISS": 1.98, "HSE06, relaxed": 1.57}}}, "search": "22 relaxations at neighbouring places, 25 NEBs and 27 saddles, some of which may be the same, with some steps of its lowest way taken from another search in this cell, whose relaxations and NEBs aren't in these counts", "hops": [{"hop": "the spare oxide ion moves on", "the_spare's_place_moves,_whichever_O_takes_it,_by_Å": 6.08, "saddles_on_the_way": 3, "film's_change": {"furthest_move": "O by 2.18 Å", "move_over_0.5_Å": "8 O, 2 Zn, 1 Ga and 1 In", "bonds_broken": "3 In–O, 2 Ga–O and 4 Zn–O", "bonds_made": "3 In–O, 3 Ga–O and 4 Zn–O"}, "saddle": {"its_unstable_mode_moves_most": "O", "moving_O's_metals": "Ga at 1.89 Å (5 O), Ga at 1.98 Å (5 O), Ga at 2.27 Å (5 O)", "imaginary_wavenumber_cm⁻¹": 89}, "end": {"it_is": "an oxide ion", "its_anions": [{"atom": "O", "its_metals_(and_how_many_O_each_has)": "Ga at 1.94 Å (5 O), Zn at 1.97 Å (4 O), Ga at 2.07 Å (5 O), In at 2.16 Å (6 O)", "Bader_charge_e": -1.32}]}, "end_over_the_start_eV": {"r²SCAN": 0.47, "HSE06": 0.31, "DD-PBE0": 0.27, "HISS": 0.1, "HSE06, relaxed": 0.31}, "barrier_eV": {"r²SCAN": 0.71, "HSE06": 0.57, "HSE06, relaxed": 0.57}, "barrier's_range_across_methods": {"eV": 0.25, "percent_of_their_mean": 43}, "zero-point_change_eV": 0.07, "other_saddles_that_slow_it": [{"over_r²SCAN's_highest_eV": {"r²SCAN": -0.09, "HSE06": 0.04, "DD-PBE0": 0.08, "HISS": 0.26}, "imaginary_wavenumber_cm⁻¹": 72, "zero-point_change_eV": -0.01, "prefactor_THz": {"100 °C": 11.0, "250 °C": 11.0, "400 °C": 11.0}}], "rates": {"100 °C": {"prefactor_THz": 0.91, "log10_of_the_rate_per_second": {"r²SCAN": 2.3, "HSE06": 4.1, "DD-PBE0": 4.3, "HISS": 3.2, "HSE06, relaxed": 4.1}, "range_in_decades": 1.9}, "250 °C": {"prefactor_THz": 1.3, "log10_of_the_rate_per_second": {"r²SCAN": 5.2, "HSE06": 6.5, "DD-PBE0": 6.6, "HISS": 6.0, "HSE06, relaxed": 6.5}, "range_in_decades": 1.4}, "400 °C": {"prefactor_THz": 1.6, "log10_of_the_rate_per_second": {"r²SCAN": 6.8, "HSE06": 7.8, "DD-PBE0": 7.9, "HISS": 7.6, "HSE06, relaxed": 7.8}, "range_in_decades": 1.1}}, "notes": ["Its rates count the other saddle given too, while the barrier and the prefactor beside them are those of r²SCAN's highest alone. A height over it is from single points at both saddles, as the search left them, with spin tested only at a narrow gap. Relaxed HSE06 takes HSE06's."]}, {"hop": "the spare oxide ion moves on", "the_spare's_place_moves,_whichever_O_takes_it,_by_Å": 2.13, "saddles_on_the_way": 5, "film's_change": {"furthest_move": "O by 2.13 Å", "move_over_0.5_Å": "6 O, 1 Zn, 1 Ga and 1 In", "bonds_broken": "3 In–O, 2 Ga–O and 3 Zn–O", "bonds_made": "3 In–O, 3 Ga–O and 3 Zn–O"}, "saddle": {"its_unstable_mode_moves_most": "O", "moving_O's_metals": "Ga at 1.80 Å (4 O), Ga at 1.83 Å (4 O), In at 2.58 Å (7 O)", "imaginary_wavenumber_cm⁻¹": 84}, "end": {"it_is": "an oxide ion", "its_anions": [{"atom": "O", "its_metals_(and_how_many_O_each_has)": "Ga at 1.84 Å (4 O), Ga at 1.86 Å (4 O), In at 2.27 Å (7 O)", "Bader_charge_e": -1.3}]}, "end_over_the_start_eV": {"r²SCAN": 0.73, "HSE06": 0.58, "DD-PBE0": 0.55, "HISS": 0.42, "HSE06, relaxed": 0.58}, "barrier_eV": {"r²SCAN": 0.93, "HSE06": 0.78, "DD-PBE0": 0.75, "HISS": 0.6, "HSE06, relaxed": 0.78}, "barrier's_range_across_methods": {"eV": 0.33, "percent_of_their_mean": 43}, "zero-point_change_eV": 0.09, "rates": {"100 °C": {"prefactor_THz": 0.023, "log10_of_the_rate_per_second": {"r²SCAN": -2.2, "HSE06": -0.2, "DD-PBE0": 0.3, "HISS": 2.2, "HSE06, relaxed": -0.2}, "range_in_decades": 4.4}, "250 °C": {"prefactor_THz": 0.036, "log10_of_the_rate_per_second": {"r²SCAN": 1.6, "HSE06": 3.0, "DD-PBE0": 3.4, "HISS": 4.8, "HSE06, relaxed": 3.0}, "range_in_decades": 3.2}, "400 °C": {"prefactor_THz": 0.044, "log10_of_the_rate_per_second": {"r²SCAN": 3.7, "HSE06": 4.8, "DD-PBE0": 5.1, "HISS": 6.1, "HSE06, relaxed": 4.8}, "range_in_decades": 2.5}}}], "barriers_of_the_other_hops_that_were_found,_in_r²SCAN_at_the_lower_cutoff_eV": [1.28, 1.84, 1.85]}, {"charge": "0", "start": {"it_is": "a peroxide ion", "bonds": ["O–O at 1.496 Å"], "its_anions": [{"atom": "O", "its_metals_(and_how_many_O_each_has)": "Ga at 1.89 Å (5 O), In at 2.19 Å (5 O)", "Bader_charge_e": -0.72}, {"atom": "O", "its_metals_(and_how_many_O_each_has)": "Zn at 1.96 Å (4 O), In at 2.25 Å (6 O), Ga at 2.33 Å (5 O)", "Bader_charge_e": -0.71}]}, "other_charges'_lowest_forms,_with_electrons_at_the_conduction_edge": {"−1": {"away_Å": 5.7, "over_this_start,_with_that_move_but_no_barrier_eV": {"r²SCAN": -0.84, "HSE06": -0.81, "DD-PBE0": -1.21, "HISS": -1.26, "HSE06, relaxed": -0.85}}, "−2": {"away_Å": 5.6, "over_this_start,_with_that_move_but_no_barrier_eV": {"r²SCAN": -2.01, "HSE06": -2.37, "DD-PBE0": -3.17, "HISS": -3.25, "HSE06, relaxed": -2.43}}}, "search": "36 relaxations at neighbouring places, 16 NEBs and 21 saddles, some of which may be the same", "hops": [{"hop": "the O–O bond passes to another pair of O", "saddles_on_the_way": 1, "film's_change": {"furthest_move": "O by 1.56 Å", "move_over_0.5_Å": "1 O, 1 Ga, 1 In and 1 Zn", "bonds_broken": "1 In–O, 1 Ga–O and 1 Zn–O", "bonds_made": "1 In–O, 1 Ga–O and 1 Zn–O"}, "saddle": {"its_unstable_mode_moves_most": "O", "bonds": ["O–O at 1.962 Å", "O–O at 1.950 Å"], "its_anions": [{"atom": "O", "its_metals_(and_how_many_O_each_has)": "Ga at 1.95 Å (5 O), In at 2.16 Å (6 O), In at 2.27 Å (5 O)", "Bader_charge_e": -1.05}, {"atom": "O", "its_metals_(and_how_many_O_each_has)": "Ga at 2.01 Å (5 O), In at 2.07 Å (4 O)", "Bader_charge_e": -0.7}, {"atom": "O", "its_metals_(and_how_many_O_each_has)": "Zn at 1.94 Å (4 O), Ga at 1.95 Å (5 O), In at 2.34 Å (6 O)", "Bader_charge_e": -1.02}], "moving_O's_metals": "Ga at 2.01 Å (5 O), In at 2.07 Å (4 O)", "imaginary_wavenumber_cm⁻¹": 294}, "end": {"it_is": "a peroxide ion", "bonds": ["O–O at 1.454 Å"], "its_anions": [{"atom": "O", "its_metals_(and_how_many_O_each_has)": "In at 2.16 Å (6 O), In at 2.20 Å (5 O)", "Bader_charge_e": -0.68}, {"atom": "O", "its_metals_(and_how_many_O_each_has)": "Ga at 2.05 Å (5 O), In at 2.11 Å (5 O)", "Bader_charge_e": -0.71}]}, "end_over_the_start_eV": {"r²SCAN": 0.16, "HSE06": 0.06, "DD-PBE0": 0.06, "HISS": 0.02, "HSE06, relaxed": 0.05}, "barrier_eV": {"r²SCAN": 0.97, "HSE06": 1.36, "HSE06, relaxed": 1.35}, "barrier's_range_across_methods": {"eV": 0.74, "percent_of_their_mean": 54}, "zero-point_change_eV": -0.03, "rates": {"100 °C": {"prefactor_THz": 8.6, "log10_of_the_rate_per_second": {"r²SCAN": -0.2, "HSE06": -5.4, "DD-PBE0": -6.4, "HISS": -10.1, "HSE06, relaxed": -5.3}, "range_in_decades": 10.0}, "250 °C": {"prefactor_THz": 7.4, "log10_of_the_rate_per_second": {"r²SCAN": 3.5, "HSE06": -0.2, "DD-PBE0": -0.9, "HISS": -3.6, "HSE06, relaxed": -0.1}, "range_in_decades": 7.1}, "400 °C": {"prefactor_THz": 7.0, "log10_of_the_rate_per_second": {"r²SCAN": 5.6, "HSE06": 2.7, "DD-PBE0": 2.1, "HISS": 0.1, "HSE06, relaxed": 2.8}, "range_in_decades": 5.5}}}], "barriers_of_the_other_hops_that_were_found,_in_r²SCAN_at_the_lower_cutoff_eV": [1.03, 1.07, 1.5, 1.74], "notes": ["r²SCAN's search also met a minimum 0.84 eV under the start, with the defect 3.6 Å away and 4 of the atoms moved by over 0.5 Å.", "In r²SCAN, HSE06, DD-PBE0, HISS and relaxed HSE06, another charge's lowest form lies under the top of every hop that was found, so it may sooner change its charge in a film that has free electrons. Doing so in place may take more."]}], "note_on_the_runs": "A run of rough relaxations has up to four, with the time of all and the steps of the longest.", "run_times": ["rough r²SCAN relaxations of a search, in our DFT code, 15 runs (169 atoms): 445 to 2,557 s each on 4 vCPUs (AMD EPYC, Intel Xeon).", "rough r²SCAN bands, with their saddles and descents, in our DFT code, 41 runs (169 atoms): 134 to 8,910 s each on 4 vCPUs (AMD EPYC, Intel Xeon).", "r²SCAN saddle search and single point, in our DFT code, 3 runs (169 atoms): 358 to 1,217 s each on 8 vCPUs (AMD EPYC, Intel Xeon).", "single points in HSE06, DD-PBE0, HISS, with the search for lower states, in our DFT code, 6 runs (169 atoms): 41 to 75 s each on one H100.", "HSE06 saddle search and single point, in our DFT code, 3 runs (169 atoms): 28 to 39 s each on one H100.", "r²SCAN relaxation and single point, in our DFT code, 3 runs (169 atoms): 216 to 450 s each on 8 vCPUs (AMD EPYC, Intel Xeon).", "HSE06 relaxation and single point, in our DFT code, 3 runs (169 atoms): 23 to 34 s each on one H100.", "the whole cell's rough r²SCAN force constants, by finite differences, in our DFT code, 9 runs (169 atoms): 179 to 212 s each on one H100.", "single points in r²SCAN, HSE06, DD-PBE0, HISS, with the search for lower states, in our DFT code, 6 runs (169 atoms): 39 to 63 s each on one H100."]}